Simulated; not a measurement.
{"title": "Electromigration barriers: the Co adatom on CoSi2(100)", "crystal": {"formula": "CoSi2", "structure": "fluorite", "space group": "Fm-3m (225)"}, "face": "An ideal cut, bare and relaxed, with no search for a reconstruction or segregation. It has Si outermost. Of this plane's 2 ideal cuts it's the lowest in r²SCAN, at the exact composition. Those cuts are all between whole layers. A face with only part of its top layer wasn't among them, and can be lower.", "method": "Plane-wave PAW DFT, in a periodic supercell at 0 K, from structures that a learned potential proposed.", "no_result": "The clean face's cell of 88 atoms has an unstable vibration in r²SCAN, of 5.0i THz, so at 0 K it would distort, and its defects' energies aren't given. That is with 0.25 eV of smearing and k-points up to 0.26 Å⁻¹ apart. A slight instability can be an error of those or of the functional, and warmth can steady a real one.", "run_times": ["r²SCAN relaxation of the crystal, and its stresses in each functional, in the DFT code (3 atoms): 21 s on 16 vCPUs (AMD EPYC).", "r²SCAN relaxation of the clean face in the DFT code (11 atoms): 7 s on 16 vCPUs (AMD EPYC).", "r²SCAN relaxation (88 atoms): 22 s on 16 vCPUs (AMD EPYC).", "r²SCAN single point, with a search for lower electronic states, in the DFT code (88 atoms): 320 s on 16 vCPUs (AMD EPYC).", "PBEsol single point, with a search for lower electronic states, in the DFT code (88 atoms): 16 s on one H200.", "RPBE single point, with a search for lower electronic states, in the DFT code (88 atoms): 20 s on one H200.", "r²SCAN vibrations in the DFT code (88 atoms): 27 s on one H200.", "search for forms and paths on a learned potential (89 atoms): 4,124 s on 16 vCPUs (AMD EPYC).", "r²SCAN single points on proposed structures in the DFT code, 5 runs (89 atoms): 9 to 34 s each on one H200."]}